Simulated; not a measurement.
{"what": "One H atom of 25 eV hits a monolayer of MoS₂, along the normal, as an ion from a plasma would", "aimed_at": "a point 0.1 Å from the highest Mo atom", "series": "Other records change one of the energy, the projectile, the angle, the aim and the surface.", "method": "Born–Oppenheimer dynamics on r²SCAN forces from plane-wave PAW DFT in VASP, at a cutoff of 400 eV, with the PAW files S_GW, Mo_sv_GW and H_GW, the Γ point, Gaussian smearing of 0.08 eV and no dipole correction. Our script moved the atoms by velocity Verlet, with a varying time step. The slab was relaxed in r²SCAN, to forces of 0.01 eV/Å, and starts at rest, with no thermal or zero-point motion. The H arrives as a neutral atom with 25 eV far from the surface, and stands for an ion that has been neutralised on its way in. It starts spin-polarised, and the total spin is free to change. Atoms over 7.1 Å to the side of the first contact have a weak friction, which takes up what would have spread sideways, unless the projectile has touched them or they're off their sites. Spin-polarised states are tried as atoms come loose. They're also tried every 70 steps while a bond is broken. If a trial's state is lower, and the atom or group that gains the moment is loose, that gets the difference back as motion, having been pulled back by too high a state. Otherwise the difference is lost. Whatever comes clear of the slab is taken out of the cell, and its energy is corrected for the rest of its way by calculating it and the slab apart. The run ends 60 fs after the last atom had 1 eV or was on its way out, or at a limit of time or steps. It goes on for up to 510 fs after the hardest collision while a halogen, or a projectile heavier than He, is driven in and most of the energy is potential, since it may then rebound. If a bond has changed, or the slab has gained or lost an atom, it's then relaxed with its back held, which is a sudden quench.", "surface": "The sheet has the bulk crystal's lattice, and hangs free. For this impact it was repeated sideways, to 2.25 times the area. The cell is Mo₃₆S₇₂, over 314 Å², and 3.1 Å thick.", "known_errors": "This is one trajectory, and no yield or mean. The first collision changes smoothly with the aim and the energy, but what leaves and what damage stays can change wholly with a shift of a few tenths of an Å, as a real surface's vibrations would bring. The surface is undamaged, where one under a plasma is soon disordered. The electrons stay in their ground state, so an ion's neutralisation energy and any heating of the electrons are left out. Along the part of its path that lies no more than 1 Å outside the slab, Lindhard and Scharff's formula puts the projectile's loss to them at 1.1 eV (5% of its energy), which is only a rough guide for so slow an atom. The usual cells' sizes and frictions were tested with the learned potential NEP89 and a ZBL repulsion, on 780 impacts of Ar at 25 to 75 eV on 13 surfaces, against cells of about 800 to 1,500 atoms, which for the amorphous ones were wider but no deeper. The projectile's fate was the same in 97%, and the energy that it kept differed by a mean 0.4% of the impact's. Where either cell lost an atom off its top, both lost as many in about 70%. The counts of broken bonds differed by 28% of their mean. The sheet has no substrate, which would stiffen it, and could catch or send back what passes through. This sort of impact hasn't been checked against measurements.", "depths": "Depths count down from the host's top, which is the highest atom of its own elements in the slab at rest, outside any loose molecule, and are negative above that. Bonds are judged by distance.", "first_atoms_near_the_line_of_flight_in_r²SCAN": [{"atom": "S", "depth_Å": 0.0, "off_the_line_by_Å": 1.77, "bonded_to": "3 Mo", "its_shortest_bond_Å": 2.4, "Bader_charge_e": -0.65}, {"atom": "S", "depth_Å": 0.0, "off_the_line_by_Å": 1.8, "bonded_to": "3 Mo", "its_shortest_bond_Å": 2.4, "Bader_charge_e": -0.65}, {"atom": "S", "depth_Å": 0.0, "off_the_line_by_Å": 1.93, "bonded_to": "3 Mo", "its_shortest_bond_Å": 2.4, "Bader_charge_e": -0.65}, {"atom": "Mo", "depth_Å": 1.56, "off_the_line_by_Å": 0.1, "bonded_to": "6 S", "its_shortest_bond_Å": 2.4, "Bader_charge_e": 1.29}], "outcome_in_r²SCAN": "The H is reflected, and keeps 23.96 eV (95.8% of its energy). Nothing else leaves within 75 fs. No bond is left broken or new.", "the_trajectory_in_r²SCAN": {"fs": 75, "steps": 107, "the_projectile's_greatest_depth_Å": 0.77, "its_closest_approaches_Å": {"Mo": 0.8, "S": 1.59}, "what_came_clear": [{"what": "H", "through": "the top", "clear_after_fs": 11, "kinetic_energy_far_away_eV": 23.96, "degrees_from_the_normal": 17, "turned_by_degrees": 163, "cost_of_the_rest_of_its_way_when_taken_out_eV": 0.04}], "greatest_kinetic_energy_of_one_of_the_slab's_atoms_eV": {"S": {"in_the_trajectory": 0.13, "from_a_head-on_collision_of_two_free_atoms": 2.96}, "Mo": {"in_the_trajectory": 1.02, "from_a_head-on_collision_of_two_free_atoms": 1.03}}, "where_the_energy_is_at_the_end_eV": {"the_motion_of_all_that_left": 23.96, "the_motion_of_all_that_stayed": 0.33, "potential_energy": 0.73, "taken_up_by_friction": 0.0, "lost_by_the_total's_error": -0.03}, "some_steps": {"columns": ["fs", "the projectile's depth, Å", "its kinetic energy, eV", "its nearest atom, Å", "the slab's kinetic energy, eV", "the potential energy, eV"], "rows": [[0.1, -2.41, 25.06, "S 2.99", 0.0, -0.06], [1.0, -1.78, 25.05, "S 2.51", 0.0, -0.05], [2.0, -1.15, 24.87, "S 2.11", 0.0, 0.13], [2.9, -0.52, 24.55, "S 1.84", 0.0, 0.45], [3.8, 0.11, 24.19, "Mo 1.45", 0.0, 0.79], [5.0, 0.76, 1.46, "Mo 0.80", 0.17, 23.59], [5.2, 0.77, 0.45, "Mo 0.80", 0.3, 24.51], [6.3, 0.26, 22.41, "Mo 1.35", 0.99, 1.61], [7.3, -0.34, 23.87, "S 1.60", 1.03, 0.15], [8.2, -0.95, 24.05, "S 1.76", 1.03, -0.04], [10.0, -2.15, 24.03, "S 2.56", 0.99, 0.0], [11.0, -2.75, 24.01, "S 3.08", 0.96, 0.06], [53.7, null, null, null, 0.49, 0.58]]}}, "the_hardest_collision": {"about": "The step with the greatest force on the projectile, before anything had left. Its potential energy counts from the slab at rest and the projectile far away, and is a single point in each method on r²SCAN's structures.", "fs": 5.2, "depth_Å": 0.77, "nearest_atom": "Mo", "distance_Å": 0.8, "r²SCAN_force_eV_per_Å": 123.0, "the_projectile's_kinetic_energy_eV": 0.45, "potential_energy_eV": {"r²SCAN": 24.51, "r²SCAN+rVV10": 24.49, "PBEsol": 24.42, "RPBE": 24.77}, "the_methods'_spread": "0.35 eV, which is 1% of the impact's energy"}, "starting_structure": {"about": "36 atoms at and beneath the first contact, relaxed in r²SCAN. All places are in Cartesian Å, with x and y from the aim, and z from the host's top. The line of flight crosses x = y = 0 at z = -1.56.", "cell": [[-19.039, 0.0, 0.0], [-9.52, -16.488, 0.0], [0.0, 0.0, 17.1]], "r²SCAN_gap_on_these_k-points_eV": 1.78, "atoms": ["S 1.49 -0.95 0.00", "S -0.09 1.80 0.00", "S -1.68 -0.95 0.00", "S 3.08 1.80 0.00", "S -0.09 -3.70 0.00", "S -3.27 1.80 0.00", "S 4.67 -0.95 0.00", "S 1.49 4.55 0.00", "S 3.08 -3.70 0.00", "S -1.68 4.55 0.00", "S -3.27 -3.70 0.00", "S -4.85 -0.95 0.00", "Mo -0.09 -0.03 -1.56", "Mo 3.08 -0.03 -1.56", "Mo 1.49 2.71 -1.56", "Mo 1.49 -2.78 -1.56", "Mo -1.68 2.71 -1.56", "Mo -1.68 -2.78 -1.56", "Mo -3.27 -0.03 -1.56", "Mo 4.67 2.71 -1.56", "Mo 4.67 -2.78 -1.56", "Mo -0.09 5.46 -1.56", "Mo -0.09 -5.53 -1.56", "Mo -4.85 2.71 -1.56", "S 1.49 -0.95 -3.11", "S -0.09 1.80 -3.11", "S -1.68 -0.95 -3.11", "S 3.08 1.80 -3.11", "S -0.09 -3.70 -3.11", "S -3.27 1.80 -3.11", "S 4.67 -0.95 -3.11", "S 1.49 4.55 -3.11", "S 3.08 -3.70 -3.11", "S -1.68 4.55 -3.11", "S -3.27 -3.70 -3.11", "S -4.85 -0.95 -3.11"]}, "run_times": ["r²SCAN relaxation in VASP (108 atoms): 1,553 s on 32 vCPUs (AMD EPYC).", "single points of a free atom or molecule in VASP, in several spin states (r²SCAN) (1 atoms): 30 s on 16 vCPUs (AMD EPYC).", "a leg of a r²SCAN trajectory in VASP, 4 runs (109 atoms): 2,191 to 7,463 s each on 32 vCPUs (AMD EPYC, Intel Xeon).", "single points in VASP (r²SCAN, r²SCAN+rVV10, PBEsol, RPBE), 2 runs (108 to 109 atoms): 1,070 to 1,685 s each on 32 vCPUs (Intel Xeon).", "single points of a free atom or molecule in VASP, in several spin states (r²SCAN, r²SCAN+rVV10, PBEsol, RPBE) (1 atoms): 65 s on 16 vCPUs (AMD EPYC).", "r²SCAN single point in VASP, with Bader's charges by critic2 (108 atoms): 309 s on 32 vCPUs (AMD EPYC)."]}